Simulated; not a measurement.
{"property": "binding of a point defect to a dislocation", "host": "Al", "host_structure": "fcc", "dislocation": "1/2⟨110⟩ 60° dislocation", "burgers_vector": "1/2⟨110⟩, 2.84 Å long", "line": "⟨110⟩", "glide_plane": "{111}", "defect": "Ar in place of Al", "series": ["Substitutes for Al, and its vacancy, at the 1/2⟨110⟩ 60° dislocation in Al, by defect", "Ar in place of Al at the dislocations of Al, by dislocation", "Substitutional Ar at the 1/2⟨110⟩ 60° dislocation in fcc elements, by host"], "definition": "The defect's energy in the perfect crystal less that at its best place found at the core, each over the same cell without it, so that a positive value means attraction. The defect is defined by the atoms added and removed, and may take any shape.", "cell": "A periodic cell of 630 atoms, 8.5 Å long along the line, has two straight dislocations of opposite sign. Each lies 24 Å from the nearest other, and the cell was strained to cancel its mean normal stresses across the line, which leaves shear stresses of up to 0.4 GPa. Like dislocations repeat every 43 Å on a glide plane, which makes a split or spread core narrower than a lone one. One dislocation takes the defect.", "method": "Plane-wave PAW DFT in our DFT code, at 0 K, with no vibrations or spin–orbit coupling. Every run has a cutoff of 330 eV (the middle of its fade, and below the program's default for many elements) and Gaussian smearing of 0.25 eV. PBEsol relaxed the structures, at its own lattice. The values in r²SCAN and RPBE are single points on those, scaled to each one's own volume. Each supercell's energy follows our DFT code's search for lower electronic states, magnetic ones included. The reference is a perfect supercell of 243 atoms with the same length along the line. Forces are under 0.02 eV/Å, with the atoms over 11 Å across the line from the defect held, on a 1×1×2 k-mesh that is shifted by a quarter step. Half-shifted meshes of 2×2×7 and 3×3×7 in the two cells, run from the same moments with no new search, change PBEsol's binding by +0.01 eV, which is added to each method's value. They also decide between places within 0.08 eV.", "search": "At the core the learned potential PET-MAD made 39 relaxations, from unlike sites and from random leaps. DFT relaxed 5 structures: the lowest of those and some sites picked for their strain or bonding. The perfect crystal was searched likewise, with 1 in DFT.", "known_errors": "This kind of calculation narrowly missed its check against measurements. r²SCAN gave 9 of 13 bindings within a factor of 1.5 (median error 18%), while H in Al, N in Fe, O in Ta and Ag in Al were 36 to 70% too weak. Differences between like cases had 13 of 16 signs right, but a median error of 53%, where 50% was allowed. That covers only the hosts Al, Fe, Ni, Cu, Ag, Ta and W. In a test with embedded-atom potentials, this cell bound a vacancy 15% more strongly in Al and 26% more strongly in Cu than a cell over twice as wide. In 5 DFT repeats, a line at least half as long again changed the binding by 0.015 eV (3%) on average. In 11 random cases, a search twice as wide and from another seed changed none by over 0.03 eV (3%). On nine bindings in Al, Cu, Mo and W, eight of them in smaller cells, r²SCAN in VASP differed by 0.012 eV (2%) on average, and by at most 0.035 eV (9%). On 27 in Al, Nb and Ta it differed by 0.029 eV (4%) on average, and most for Fe, whose moments differed too: by 0.12 eV (14%) in Ta, and by 0.23 eV in Nb, where our DFT code found no binding. In 58 tests of r²SCAN, PBEsol and RPBE on small cells, these settings gave forces within 0.5% of those at 600 eV with the default cores.", "binding_energy_eV": {"PBEsol": 0.99, "r²SCAN": 1.46, "RPBE": 1.15}, "agreement": "All find attraction. They span 0.47 eV, or 39% of their mean size.", "by_place": {"about": "PBEsol's binding at each unlike place that it relaxed, on the relaxations' mesh, plus the finer meshes' change of the best place's binding. So the other rows can be 0.1 eV off.", "columns": ["x from the core's middle (Å)", "y", "the clean site's volume (% over the crystal's)", "nearest atoms", "binding (eV)"], "rows": [[2.3, 1.3, 6.3, "8 Al at 2.70–3.34 Å", 0.99], [-2.3, 1.4, 8.2, "14 Al at 2.92–3.60 Å", 0.94], [6.2, -12.6, -0.1, "12 Al at 2.91–2.99 Å", 0.03, "between the dislocations"], [-2.7, -0.9, -2.3, "12 Al at 2.82–3.39 Å", -0.02], [-1.9, -3.3, -2.6, "12 Al at 2.84–3.04 Å", -0.11]]}, "structures_in_PBEsol": {"about": "Of the main states. Atoms are given in Å from the guest, with z along the line, and at the core y normal to {111}. The crystal's nearest neighbours are 2.84 Å apart. A Löwdin charge depends on its basis, and suits only a comparison of the two places.", "clean_core": {"atoms_unlike_the_crystal's_by_common_neighbour_analysis_in_2.84_ang_of_line": {"hcp": 4, "other": 4}}, "at_the_core": {"ang_from_the_core's_middle": 2.6, "side": "away from the extra half-plane (stretched)", "clean_site's_Voronoi_volume_percent_over_the_crystal's": 6.3, "nearest_atoms": "8 Al at 2.70–3.34 Å", "ang_off_its_site": 1.05, "host_atoms_that_moved_over_0.3_bonds": 2, "Lowdin_charge_e": 0.3, "moment_added_to_the_cell_muB": 0.0, "atoms": ["Ar 0.00 0.00 0.00", "Al -0.24 -2.69 0.05", "Al -0.49 2.64 0.73", "Al 0.96 0.00 2.81", "Al -3.02 -0.05 0.32", "Al 0.80 0.10 -3.04", "Al -0.47 2.41 -2.13", "Al 2.15 2.43 -0.53", "Al -2.14 0.07 -2.56", "Al 2.06 -2.30 1.37", "Al 2.05 -2.27 -1.47", "Al 3.29 0.15 1.12", "Al -0.29 -2.35 -2.77", "Al -2.02 0.01 3.06", "Al -2.56 -2.33 -1.25", "Al 3.29 0.17 -1.69", "Al -0.28 -2.38 2.89", "Al -2.55 -2.39 1.57", "Al 2.15 2.43 2.28", "Al -3.09 2.33 -0.94", "Al -0.45 2.29 3.53"]}, "in_the_perfect_crystal": {"nearest_atoms": "12 Al at 2.92–2.97 Å", "ang_off_its_site": 0.0, "host_atoms_that_moved_over_0.3_bonds": 0, "Lowdin_charge_e": 0.34, "moment_added_to_the_cell_muB": 0.0, "atoms": ["Ar 0.00 0.00 0.00", "Al 0.00 0.00 2.92", "Al 0.00 0.00 -2.92", "Al -0.85 2.42 1.47", "Al -0.85 2.42 -1.47", "Al 0.85 -2.42 1.47", "Al 0.85 -2.42 -1.47", "Al -2.57 -0.01 1.47", "Al -2.57 -0.01 -1.47", "Al 2.57 0.01 1.47", "Al 2.57 0.01 -1.47", "Al 1.72 2.42 0.00", "Al -1.72 -2.42 0.00", "Al -1.63 -2.31 2.82", "Al 1.63 2.30 -2.82", "Al -3.26 2.30 0.00", "Al 3.26 -2.30 0.00", "Al 1.63 2.31 2.82", "Al -1.63 -2.31 -2.82"]}}, "run_times": ["PBEsol relaxation of the host alone in the dipole's cell, with a search for lower electronic states, in our DFT code (630 atoms): 513 s on 32 vCPUs (AMD EPYC).", "a search of a defect's sites and shapes, with the learned potential PET-MAD, 2 runs (243 to 630 atoms): 119 to 234 s each on 16 vCPUs (Intel Xeon).", "PBEsol relaxation of the defect in the dipole's cell, with a search for lower electronic states, in our DFT code, 5 runs (630 atoms): 31 to 33 s each on one H100.", "PBEsol relaxation of the host after the guest has left, in the dipole's cell, with a search for lower electronic states, in our DFT code (630 atoms): 36 s on one H100.", "PBEsol single point of the host alone in the dipole's cell, on a finer mesh, in our DFT code (630 atoms): 22 s on one H100.", "PBEsol single point of the defect in the dipole's cell, on a finer mesh, in our DFT code, 2 runs (630 atoms): 23 to 24 s each on one H100.", "r²SCAN single point of the defect in the dipole's cell, with a search for lower electronic states, in our DFT code (630 atoms): 35 s on one H100.", "r²SCAN single point of the host alone in the dipole's cell, with a search for lower electronic states, in our DFT code (630 atoms): 591 s on 32 vCPUs (AMD EPYC).", "RPBE single point of the defect in the dipole's cell, with a search for lower electronic states, in our DFT code (630 atoms): 27 s on one H100.", "RPBE single point of the host alone in the dipole's cell, with a search for lower electronic states, in our DFT code (630 atoms): 409 s on 32 vCPUs (AMD EPYC).", "PBEsol relaxation of the host alone in the perfect supercell, with a search for lower electronic states, in our DFT code (243 atoms): 136 s on 8 vCPUs (AMD EPYC).", "PBEsol relaxation of the defect in the perfect supercell, with a search for lower electronic states, in our DFT code (243 atoms): 12 s on one H100.", "PBEsol single point of the host alone in the perfect supercell, on a finer mesh, in our DFT code (243 atoms): 67 s on 32 vCPUs (AMD EPYC).", "PBEsol single point of the defect in the perfect supercell, on a finer mesh, in our DFT code (243 atoms): 11 s on one H100.", "r²SCAN single point of the defect in the perfect supercell, with a search for lower electronic states, in our DFT code (243 atoms): 11 s on one H100.", "r²SCAN single point of the host alone in the perfect supercell, with a search for lower electronic states, in our DFT code (243 atoms): 176 s on 8 vCPUs (AMD EPYC).", "RPBE single point of the defect in the perfect supercell, with a search for lower electronic states, in our DFT code (243 atoms): 9 s on one H100.", "RPBE single point of the host alone in the perfect supercell, with a search for lower electronic states, in our DFT code (243 atoms): 156 s on 8 vCPUs (AMD EPYC)."]}